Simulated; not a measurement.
{"property": "segregation of a dopant, solute or vacancy to a planar fault", "host": "BAs", "host_structure": "zinc-blende", "fault": "coherent twin boundary on (1 1 1)", "guest": "interstitial Li, at a charge of +1", "series": ["Interstitials at the coherent twin boundary on (1 1 1) in zinc-blende BAs"], "definition": "A segregation energy is that of the cell with the guest at a site, less that with it at the reference, 5.9 Å from the fault's middle. A negative one means that the fault binds the guest. The twin is a rotated one, which keeps the crystal's polarity. The cell has a uniform background of opposite charge, and no free carriers. The record is for this charge alone, which needn't be the stable one. The fault is polar: in r²SCAN an electron's potential energy steps by −0.027 eV across it, as the height rises towards the cation face. So a positive guest lies 0.027 eV higher anywhere above the fault, until free carriers screen the step. Its energies are shifted to count from the crystal on the other side, with the repeated cell's own field taken out. Every method takes r²SCAN's step, so they agree more than they otherwise would. ", "method": "r²SCAN in VASP 6.6.1, with plane waves and PAW, in a fixed periodic cell of 288 sites, in which the faults lie 17 Å apart and the guest 11.7 Å from its images. The learned potential PET-MAD, which knows no charge, relaxed 35 starts, in the empty spheres and bonds near the fault and far from it. r²SCAN relaxed every atom from 17 starts, among them the potential's lowest forms, shaken and without symmetry. It took the PAW files As, B and Li_sv, and our own optimiser moved the atoms. Any Bader charges are critic2's, on VASP's grid, and any moments are within the PAW spheres. The plane waves had a cutoff of 520 eV, with Gaussian smearing of 0.01 eV, and energies are taken to zero width. The k-mesh was 2×2×1, shifted off Γ. Each final structure was run with and without spin, unless it had closed shells and a gap of over 0.4 eV, and the lower state kept. HSE06 and PBEsol repeated the main sites as single points on r²SCAN's structures, at 520 and 520 eV. The structures were scaled by 0.998 for PBEsol, which brings the pure host to that functional's own volume. HSE06 began from r²SCAN's spin, at the one k-point (¼, ¼, ¼) and with a coarser grid for the orbitals, and its energies add r²SCAN's change from those to its own mesh and grid. There is no spin–orbit coupling, and no vibration or temperature. Neighbours are listed out to 2.53 Å, or to 1.22 times the nearest one's distance if that is more. The clean fault's and the perfect crystal's values are from smaller cells, with their own meshes and cutoffs. VASP's warning BRMIX is harmless where it comes from starting a charged cell with neutral atoms' densities.", "known_errors": "No segregation energy has been checked against a measurement. Wider or longer cells moved ten guests' energies by 0.003 eV (3%) on average, and at most by 0.019. A search with about three times the starts, and harder shakes, changed one of 32 cases drawn at random by over 0.01 eV: an interstitial H, by 0.08. None of those guests had a lone pair. Any checks and tests that are quoted were made in another program, our DFT code, on like cells. On 33 cases in semiconductors, the two programs' segregation energies differed on average by 0.005 eV (2%) in r²SCAN and 0.004 (2%) in HSE06, and at most by 0.04 of 1.5 eV.", "segregation_energy_on_the_lowest_site_found_in_the_fault's_own_layers_eV": {"r2SCAN": 0.015, "HSE06": 0.019, "PBEsol": 0.018}, "agreement": "The methods agree on the sign. They span 0.004, or 23% of their mean size.", "lowest_site_near_the_fault": {"height_ang": -3.12, "segregation_energy_eV": {"r2SCAN": -0.001, "HSE06": -0.002, "PBEsol": -0.001}}, "sites": [{"height_ang": -0.22, "segregation_energy_eV": {"r2SCAN": 0.059}, "r2SCAN": {"neighbours_ang": "3 B at 2.161, 3 As at 2.401, 3 As at 2.519", "bader_charge_e": 0.9, "gap_on_a_mesh_that_misses_the_band_edges_eV": 1.41}}, {"height_ang": -2.43, "segregation_energy_eV": {"r2SCAN": 0.861}, "r2SCAN": {"neighbours_ang": "1 As at 2.181, 2 As at 2.189, 1 As at 2.200, 1 B at 2.398, 1 B at 2.406, 1 B at 2.411, 1 B at 2.418, 1 B at 2.424, 1 B at 2.431", "bader_charge_e": 0.8, "gap_on_a_mesh_that_misses_the_band_edges_eV": 1.4}}, {"height_ang": 2.44, "segregation_energy_eV": {"r2SCAN": 0.015, "HSE06": 0.019, "PBEsol": 0.018}, "r2SCAN": {"neighbours_ang": "4 B at 2.119, 3 As at 2.450, 3 As at 2.456", "bader_charge_e": 0.8, "gap_on_a_mesh_that_misses_the_band_edges_eV": 1.4}}, {"height_ang": 3.11, "segregation_energy_eV": {"r2SCAN": 0.883}, "r2SCAN": {"neighbours_ang": "3 As at 2.189, 1 As at 2.197, 2 B at 2.402, 2 B at 2.413, 2 B at 2.424", "bader_charge_e": 0.8, "gap_on_a_mesh_that_misses_the_band_edges_eV": 1.41}}, {"height_ang": -3.12, "segregation_energy_eV": {"r2SCAN": -0.001, "HSE06": -0.002, "PBEsol": -0.001}, "r2SCAN": {"neighbours_ang": "3 B at 2.116, 1 B at 2.130, 3 As at 2.448, 3 As at 2.455", "bader_charge_e": 0.8, "gap_on_a_mesh_that_misses_the_band_edges_eV": 1.42}}, {"height_ang": 5.19, "segregation_energy_eV": {"r2SCAN": 0.028}, "r2SCAN": {"neighbours_ang": "1 B at 2.107, 2 B at 2.122, 1 B at 2.125, 2 As at 2.444, 1 As at 2.449, 1 As at 2.456, 2 As at 2.461", "bader_charge_e": 0.8, "gap_on_a_mesh_that_misses_the_band_edges_eV": 1.42}}, {"height_ang": -5.87, "role": "the reference", "stands_at_eV": 0.0, "r2SCAN": {"neighbours_ang": "2 B at 2.117, 2 B at 2.123, 1 As at 2.444, 3 As at 2.451, 1 As at 2.454, 1 As at 2.460", "bader_charge_e": 0.8, "gap_on_a_mesh_that_misses_the_band_edges_eV": 1.42}}, {"height_ang": -7.96, "segregation_energy_eV": {"r2SCAN": 0.87}, "r2SCAN": {"neighbours_ang": "2 As at 2.184, 1 As at 2.193, 1 As at 2.198, 1 B at 2.398, 2 B at 2.412, 2 B at 2.418, 1 B at 2.432", "bader_charge_e": 0.8, "gap_on_a_mesh_that_misses_the_band_edges_eV": 1.42}}], "clean_fault_r2SCAN": {"energy_mJ_per_m2": 15.7, "expansion_along_the_normal_ang": 0.021, "volume_for_each_site_ang3": 13.73}, "perfect_crystal_r2SCAN": {"space_group": "F-43m (216)", "unstrained_cell_to_which_the_indices_refer": {"a_ang": 4.787, "b_ang": 4.787, "c_ang": 4.787, "alpha": 90.0, "beta": 90.0, "gamma": 90.0}, "bulk_modulus_at_fixed_shape_and_sites_GPa": 142, "unstrained_gap_on_its_own_denser_mesh_eV": 1.4}, "structures_r2SCAN": {"about": "The atoms are those nearest the guest, in Å from it, with z along the fault's normal.", "cell_ang": [[10.154, -5.862, 0.0], [0.0, 11.725, 0.0], [0.0, 0.0, 33.204]], "at_a_height_of_2.44_ang": ["Li 0.000 0.000 0.000", "B 0.001 -0.001 2.117", "B 0.001 1.997 -0.707", "B -1.729 -1.000 -0.707", "B 1.731 -1.000 -0.707", "As -1.732 -1.001 1.412", "As 0.002 2.000 1.412", "As 1.734 -1.001 1.412", "As -1.731 1.000 -1.426", "As 0.001 -2.001 -1.426", "As 1.734 0.999 -1.425"], "at_the_reference": ["Li 0.000 0.000 0.000", "B 1.726 0.996 -0.713", "B -0.004 -0.003 2.117", "B -1.733 0.995 -0.713", "B -0.004 -2.000 -0.713", "As 1.729 0.997 1.411", "As -1.737 0.997 1.410", "As -0.004 -2.004 1.410", "As -0.004 1.996 -1.426", "As 1.728 -1.003 -1.426", "As -1.736 -1.003 -1.425"]}, "run_times": ["r²SCAN relaxation of the perfect crystal, in VASP (2 atoms): 78 s on 16 vCPUs (AMD EPYC).", "r²SCAN relaxation of a fault, with single points of it and of the perfect crystal, in VASP, 2 runs (24 to 52 atoms): 210 to 814 s each on 32 vCPUs (AMD EPYC).", "a search of a guest's sites and forms on the learned potential PET-MAD (288 atoms): 296 s on 16 vCPUs (AMD EPYC).", "r²SCAN runs of the wide cell without a guest, in VASP, 2 runs (288 atoms): 1,215 to 4,587 s each on 32 vCPUs (Intel Xeon).", "r²SCAN relaxation and single point of a guest at one site, in VASP, 17 runs (289 atoms): 4,374 to 13,577 s each on 32 vCPUs (AMD EPYC, Intel Xeon).", "HSE06 single points on r²SCAN's structures, in VASP, 3 runs (289 atoms): 6,350 to 9,957 s each on 32 vCPUs (AMD EPYC).", "PBEsol search for the perfect crystal's volume, in VASP (2 atoms): 12 s on 16 vCPUs (AMD EPYC).", "PBEsol single points on r²SCAN's structures, in VASP, 3 runs (289 atoms): 795 to 983 s each on 32 vCPUs (AMD EPYC)."]}